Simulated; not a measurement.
{"property": "segregation of a dopant, solute or vacancy to a planar fault", "host": "InN", "host_structure": "wurtzite", "fault": "I1 stacking fault on (0 0 0 1)", "guest": "C on a site of N, at a charge of −1", "series": ["Guests on sites of N at the I1 stacking fault on (0 0 0 1) in wurtzite InN"], "definition": "A segregation energy is that of the cell with the guest at a site, less that with it at the reference, 12.5 Å from the fault's middle. A negative one means that the fault binds the guest. The cell has a uniform background of opposite charge, and no free carriers. The record is for this charge alone, which needn't be the stable one. The fault is polar: in r²SCAN an electron's potential energy steps by −0.099 eV across it, as the height rises towards the cation face. So a negative guest lies 0.099 eV higher anywhere below the fault, until free carriers screen the step. Its energies are shifted to count from the crystal on the other side, with the repeated cell's own field taken out. Every method takes r²SCAN's step, so they agree more than they otherwise would.", "method": "r²SCAN, with plane waves and PAW, in a fixed periodic cell of 216 sites, in which the faults lie 26 Å apart and the guest 12.3 Å from its images. The learned potential PET-MAD, which knows no charge, relaxed 24 starts, with the guest or its neighbours pushed off each site. r²SCAN relaxed every atom, from each ideal site, shaken and without symmetry. The plane waves faded out smoothly about a cutoff of 510 eV, with Gaussian smearing of 0.01 eV, and energies are taken to zero width. The k-mesh was 2×2×1, shifted off Γ. The DFT code's search for lower electronic states ran on each final structure, and included magnetic ones. HSE06 and PBEsol repeated the main sites as single points on r²SCAN's structures, at 480 and 480 eV. The structures were scaled by 0.998 for PBEsol, which brings the pure host to that functional's own volume. There is no spin–orbit coupling, and no vibration or temperature. Neighbours are listed out to 2.64 Å, or to 1.22 times the nearest one's distance if that is more.", "known_errors": "No segregation energy has been checked against a measurement. Wider or longer cells moved ten guests' energies by 0.003 eV (3%) on average, and at most by 0.019. A search with about three times the starts, and harder shakes, changed one of 32 cases drawn at random by over 0.01 eV: an interstitial H, by 0.08. None of those guests had a lone pair.", "segregation_energy_on_the_site_nearest_the_fault's_middle_eV": {"r2SCAN": -0.013, "HSE06": -0.015, "PBEsol": -0.009}, "agreement": "A method is within 0.01 of zero, so the sign is unsure. They span 0.006, or 49% of their mean size.", "sites": [{"height_ang": 1.09, "segregation_energy_eV": {"r2SCAN": -0.013, "HSE06": -0.015, "PBEsol": -0.009}, "r2SCAN": {"without_the_guest": {"stacking": "cubic", "neighbours_ang": "3 In at 2.164, 1 In at 2.176", "bader_charge_e": -1.54}, "neighbours_ang": "3 In at 2.150, 1 In at 2.160", "move_off_the_site_ang": 0.01, "bader_charge_e": -1.5, "gap_on_a_mesh_that_misses_the_band_edges_eV": 0.86}}, {"height_ang": -1.78, "segregation_energy_eV": {"r2SCAN": 0.076, "HSE06": 0.079, "PBEsol": 0.074}, "r2SCAN": {"without_the_guest": {"stacking": "hexagonal", "neighbours_ang": "3 In at 2.163, 1 In at 2.169", "bader_charge_e": -1.54}, "neighbours_ang": "3 In at 2.150, 1 In at 2.158", "move_off_the_site_ang": 0.01, "bader_charge_e": -1.5, "gap_on_a_mesh_that_misses_the_band_edges_eV": 0.81}}, {"height_ang": 3.95, "segregation_energy_eV": {"r2SCAN": -0.001}, "r2SCAN": {"without_the_guest": {"stacking": "hexagonal", "neighbours_ang": "3 In at 2.162, 1 In at 2.170", "bader_charge_e": -1.55}, "neighbours_ang": "3 In at 2.148, 1 In at 2.157", "move_off_the_site_ang": 0.01, "bader_charge_e": -1.51, "gap_on_a_mesh_that_misses_the_band_edges_eV": 0.87}}, {"height_ang": -4.65, "segregation_energy_eV": {"r2SCAN": 0.099}, "r2SCAN": {"without_the_guest": {"stacking": "hexagonal", "neighbours_ang": "3 In at 2.162, 1 In at 2.170", "bader_charge_e": -1.55}, "neighbours_ang": "3 In at 2.148, 1 In at 2.157", "move_off_the_site_ang": 0.01, "bader_charge_e": -1.51, "gap_on_a_mesh_that_misses_the_band_edges_eV": 0.79}}, {"height_ang": -10.37, "segregation_energy_eV": {"r2SCAN": 0.099}, "r2SCAN": {"without_the_guest": {"stacking": "hexagonal", "neighbours_ang": "3 In at 2.162, 1 In at 2.170", "bader_charge_e": -1.55}, "neighbours_ang": "3 In at 2.148, 1 In at 2.157", "move_off_the_site_ang": 0.01, "bader_charge_e": -1.51, "gap_on_a_mesh_that_misses_the_band_edges_eV": 0.79}}, {"height_ang": 12.54, "role": "the reference", "stands_at_eV": 0.0, "r2SCAN": {"without_the_guest": {"stacking": "hexagonal", "neighbours_ang": "3 In at 2.162, 1 In at 2.170", "bader_charge_e": -1.55}, "neighbours_ang": "3 In at 2.148, 1 In at 2.157", "move_off_the_site_ang": 0.01, "bader_charge_e": -1.51, "gap_on_a_mesh_that_misses_the_band_edges_eV": 0.81}}], "clean_fault_r2SCAN": {"energy_mJ_per_m2": 40.8, "expansion_along_the_normal_ang": 0.02, "volume_for_each_site_ang3": 15.6}, "perfect_crystal_r2SCAN": {"space_group": "P6_3mc (186)", "unstrained_cell_to_which_the_indices_refer": {"a_ang": 3.548, "b_ang": 3.548, "c_ang": 5.722, "alpha": 90.0, "beta": 90.0, "gamma": 120.0}, "bulk_modulus_at_fixed_shape_and_sites_GPa": 140, "unstrained_gap_eV": 0.08}, "structures_r2SCAN": {"about": "The atoms are those nearest the guest, in Å from it, with z along the fault's normal.", "cell_ang": [[10.643, -6.145, 0.0], [0.0, 12.289, 0.0], [-1.774, 1.024, 25.769]], "at_a_height_of_1.09_ang": ["C 0.000 0.000 0.000", "In 1.764 1.019 0.686", "In -0.001 -2.038 0.687", "In -1.765 1.018 0.686", "In 0.000 0.000 -2.160", "In -0.001 0.000 3.513", "N 1.791 1.034 2.885", "N -0.001 -2.070 2.885", "N -1.793 1.034 2.885", "N 1.784 -1.030 -2.905", "N -1.785 -1.030 -2.906", "N 0.000 2.061 -2.906", "N 1.782 -3.101 0.001", "N -1.795 3.093 0.000", "N 1.794 3.094 0.001", "N 3.577 0.007 0.001", "N -1.783 -3.101 0.001", "N -3.577 0.007 0.000"], "at_the_reference": ["C 0.000 0.000 0.000", "In 1.763 1.018 0.684", "In -1.764 1.017 0.684", "In -0.001 -2.036 0.684", "In -0.001 0.000 -2.157", "In 0.000 0.000 3.509", "N -1.793 1.034 2.881", "N 1.792 1.035 2.881", "N -0.001 -2.070 2.881", "N -0.001 -2.059 -2.907", "N 1.782 1.029 -2.907", "N -1.783 1.029 -2.907", "N 1.778 -3.102 -0.003", "N -1.797 3.091 -0.003", "N 1.797 3.092 -0.003", "N 3.576 0.010 -0.003", "N -1.779 -3.102 -0.003", "N -3.577 0.010 -0.003"]}, "run_times": ["r²SCAN relaxation of the perfect crystal, in the DFT code (4 atoms): 14 s on 8 vCPUs (AMD EPYC).", "r²SCAN relaxation of a fault, with single points of it and of the perfect crystal, in the DFT code, 2 runs (18 to 34 atoms): 140 to 239 s each on 16 vCPUs (AMD EPYC, Intel Xeon).", "a search of a guest's sites and forms on the learned potential PET-MAD (216 atoms): 137 s on 16 vCPUs (AMD EPYC).", "r²SCAN runs of the wide cell without a guest, in the DFT code, 2 runs (216 atoms): 49 to 761 s each on 16 vCPUs (Intel Xeon).", "r²SCAN relaxation and single point of a guest at one site, in the DFT code, 6 runs (216 atoms): 612 to 2,471 s each on 16 vCPUs (AMD EPYC, Intel Xeon).", "HSE06 single points on r²SCAN's structures, in the DFT code (216 atoms): 88 s on one H100.", "PBEsol search for the perfect crystal's volume, in the DFT code (4 atoms): 5 s on 8 vCPUs (AMD EPYC).", "PBEsol single points on r²SCAN's structures, in the DFT code, 3 runs (216 atoms): 308 to 598 s each on 16 vCPUs (AMD EPYC, Intel Xeon)."]}